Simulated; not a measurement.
{"step": "CHCHO* → HCO* + CH*", "face": "Mo(110)", "method": "r²SCAN+rVV10 single points in two plane-wave PAW programs, our DFT code and VASP 6.6.1 (at 600 eV, mostly on its GW or hard potentials, with real-space projectors and from a rough start in RPBE), on a saddle and the minima on its two sides, as rev-vdW-DF2 made them from a learned potential's path. They share the slab of 64 atoms, the k-mesh and the smearing. Both values are without spin, so that they can be compared. rev-vdW-DF2 found no moment at the saddle, though r²SCAN may have a lower, magnetic state. The minima needn't be the lowest states of the reactants and products, and a star marks what is adsorbed. This tests the programs, and says nothing of the functional's own error.", "bonded": {"before": "C to 3 Mo; C to 2 Mo; O to 2 Mo", "top": "C to 3 Mo (×2); O to 2 Mo", "after": "C to 4 Mo; C to 3 Mo; O to 2 Mo"}, "top_above_the_minimum_before_it_eV": {"our DFT code": 0.457, "VASP": 0.458, "difference": "0.001 eV, 0.2% of their mean size"}, "top_above_the_minimum_after_it_eV": {"our DFT code": 1.092, "VASP": 1.095, "difference": "0.003 eV, 0.3% of their mean size"}, "run_times": ["r²SCAN+rVV10 single point on a slab in our DFT code, with a search for lower electronic states, 3 runs (69 atoms): 157 to 231 s each on 16 vCPUs (AMD EPYC)."]}